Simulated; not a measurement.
{"title": "Diffusion of Ag through V₂N, as an interstitial", "series": ["Ag in conducting nitrides, between the sites", "Guests in V₂N, between the sites"], "method": "Plane-wave PAW DFT in our DFT code, in a neutral periodic cell of the ideal crystal, of fixed size, at 0 K, with no zero-point energy or spin–orbit coupling. The learned potential PET-MAD-S 1.6 proposed starting structures, and gives none of the values. r²SCAN relaxed them with quicker settings: a 2×2×2 k-mesh, a smearing of 0.2 eV, coarser grids, larger cores for a host's late metals, and plane waves that fade out around 390 eV. r²SCAN's energies are single points at those structures, on a 6×6×6 mesh (interpolated from a coarser one) with that cutoff at 510 eV and a search for lower electronic and magnetic states, and are extrapolated from a smearing of 0.1 eV to none. PBEsol, RPBE and optB86b-vdW gave single points on the coarse mesh, with spin only where r²SCAN has moments and with those structures stretched to each one's own lattice, and take r²SCAN's correction for the mesh. HSE06 did likewise at r²SCAN's lattice, for r²SCAN's lowest form and highest saddle alone, though a hybrid on so coarse a mesh is unreliable in a conductor.", "search": "The potential found 22 forms and tried 88 paths between them. r²SCAN then made 27 relaxations, screened the saddles that could matter by single points, and made 20 climbing-image elastic bands, from bent starts. No saddle's vibrations were calculated. The search lets the guest push out a host atom that stays near, but adds no other defect to the ideal crystal. This is diffusion through the perfect lattice, while in a real film grain boundaries are often much faster.", "definitions": "The migration barrier is the highest saddle of the lowest path found on which the guest can travel without end, over the defect's lowest form. The highest saddle over the guest's own element is the solution energy plus the barrier. The guest comes from face-centred cubic Ag. A relaxation volume is by how much the defect would swell the crystal at a fixed shape (which the bulk modulus also assumes), and directions are on the conventional cell's three axes.", "known_errors": "Interstitials' barriers in compounds haven't been checked against measurements. In tests, a final mesh 1.6 times as dense moved 9 barriers by 0.01 eV on average (0.4% of their size, and 0.03 eV at most), and 21 vacancies' formation energies by 0.03 eV on average (1.4% of their size, and 0.13 eV at most). Cells of twice the size moved 14 barriers by 0.09 eV on average (3.0% of their size, and 0.39 eV at most), and 12 vacancies' formation energies by 0.07 eV on average (2.3% of their size, and 0.29 eV at most). VASP in our DFT code's place moved 7 barriers by 0.01 eV on average (0.3% of their size, and 0.02 eV at most), and 4 vacancies' formation energies by 0.01 eV on average (0.3% of their size, and 0.02 eV at most). The search can miss a lower path or form. Of 53 routes that a test searched again, twice as hard and with other potentials, 4 ended with a saddle or a resting form over 0.1 eV lower, and 2 with one that much higher, by up to 23% of the barrier. ", "host": {"name": "V₂N", "structure": "ε-Fe₂N type, a hexagonal metal with half its octahedral holes filled", "space_group": "P-31m (162)", "r²SCAN lattice constants, Å": [4.876, 4.876, 4.515], "r²SCAN bulk modulus, GPa": 287, "supercell": "108 sites, at least 10.75 Å from their images", "formation energy, eV per atom": {"r²SCAN": -1.1, "PBEsol": -1.12, "RPBE": -0.85, "optB86b-vdW": -1.1}, "r²SCAN mean Bader charges, e": {"V": 0.89, "N": -1.79}, "r²SCAN chemical potentials, in eV from the pure elements'": {"V-rich": {"V": 0.0, "N": -3.29}, "N-rich": {"V": -1.64, "N": 0.0}}}, "values": {"migration barrier, eV": {"r²SCAN": 1.71, "PBEsol": 1.58, "RPBE": 1.63, "optB86b-vdW": 1.57, "HSE06": 2.13}, "solution energy, eV": {"r²SCAN": 6.92, "PBEsol": 6.93, "RPBE": 6.72, "optB86b-vdW": 6.69}, "highest saddle over the guest's own element, eV": {"r²SCAN": 8.62, "PBEsol": 8.51, "RPBE": 8.35, "optB86b-vdW": 8.25}, "directions": "That barrier is for travel within the (0 0 1) plane or any equivalent.", "migration barrier in all three dimensions, eV": {"r²SCAN": 3.13, "PBEsol": 3.23, "RPBE": 2.89, "optB86b-vdW": 3.04}, "agreement": "r²SCAN, PBEsol, RPBE and optB86b-vdW put the migration barrier from 1.57 to 1.71 eV, a spread of 8% of r²SCAN's value."}, "rates": {"about": "Each is log₁₀ of a rate in s⁻¹, as ν exp(−E/kT) with that functional's energy. ν is 2.6 THz, the frequency in a sine-shaped well of the limiting hop's r²SCAN height, length and mass. That leaves out the entropy and the number of equivalent hops, which can add two or more decades, and an error of 0.1 eV is 0.75 decades at 400 °C.", "one interstitial's passages over the highest saddle": {"100 °C": {"r²SCAN": -10.6, "PBEsol": -8.9, "RPBE": -9.6, "optB86b-vdW": -8.7}, "400 °C": {"r²SCAN": -0.4, "PBEsol": 0.6, "RPBE": 0.2, "optB86b-vdW": 0.7}, "800 °C": {"r²SCAN": 4.4, "PBEsol": 5.0, "RPBE": 4.7, "optB86b-vdW": 5.1}}}, "the lowest form, in r²SCAN": {"form": "The guest lies off the sites, 0.94 Å from the nearest. Empty or shared sites: N (0.9 Å from the guest), V (1.6 Å from the guest), V (1.6 Å from the guest), V (1.6 Å from the guest). An atom of V (2.3 Å from the guest) lies off the sites, 1.94 Å from an atom of N. An atom of V (2.3 Å from the guest) lies off the sites, 1.94 Å from an atom of N. An atom of V (2.3 Å from the guest) lies off the sites, 1.94 Å from an atom of N. An atom of N (3.1 Å from the guest) lies off the sites, 1.95 Å from an atom of V.", "guest's nearest atoms' distances, Å": {"V": [2.3, 2.3, 2.3, 2.66, 2.66, 2.66, 2.92, 2.92, 2.92]}, "guest's Bader charge, e": -1.1, "guest's Bader volume, Å³": 18.1, "guest's moment, μB": 0.0, "relaxation volume, Å³": 21.3, "atoms around the guest (x y z from it, Å)": "V -1.35 1.80 -0.47; V -0.88 -2.07 -0.47; V 2.24 0.27 -0.47; V -1.67 0.02 2.07; V 0.86 1.44 2.07; V 0.82 -1.46 2.07; V -1.62 -0.01 -2.42; V 0.80 1.41 -2.42; V 0.82 -1.40 -2.42; N 0.00 0.00 3.06; N -2.54 1.43 1.01; N 2.51 1.49 1.01; N 0.04 -2.91 1.01; N -2.50 -1.44 -1.35; N 0.00 2.89 -1.35; N 2.50 -1.44 -1.35; V -3.27 -0.02 -0.20; V 1.62 2.84 -0.20; V 1.65 -2.82 -0.20"}, "the highest saddle, in r²SCAN": {"on a hop in which": "the guest moves 1.51 Å", "guest's nearest atoms' distances, Å": {"V": [2.28, 2.28, 2.4, 2.4, 2.45, 2.45], "N": [2.39, 2.39, 2.55]}, "guest's Bader charge, e": -0.74, "guest's Bader volume, Å³": 16.2, "guest's moment, μB": 0.0, "relaxation volume, Å³": 19.7, "atoms around the guest (x y z from it, Å)": "V 1.68 -0.08 1.55; V 0.91 -1.41 -1.55; N -0.35 0.20 -2.36; N -0.34 0.20 2.36; V 0.37 1.90 -1.42; V -1.46 -1.27 1.42; V -1.18 1.74 1.26; V -2.09 0.15 -1.26; N 2.21 -1.28 0.00; N -0.35 3.03 0.02; N -2.80 -1.21 -0.02; V 2.94 0.26 -1.06; V 1.24 -2.67 1.06; V 1.34 2.99 1.08; V -1.92 -2.65 -1.08; N 2.11 1.60 -2.28; N -0.33 -2.63 2.28"}, "path": {"about": "Energies here are r²SCAN's with the quicker settings, over form A, which is the lowest with the final ones. These hops can be repeated without end, and each round advances the guest by 2.44 Å along [0 1 0] on average.", "forms": {"A": {"energy, eV": 0.0, "form": "The guest lies off the sites, 0.94 Å from the nearest. Empty or shared sites: N (0.9 Å from the guest), V (1.6 Å from the guest), V (1.6 Å from the guest), V (1.6 Å from the guest). An atom of V (2.3 Å from the guest) lies off the sites, 1.94 Å from an atom of N. An atom of V (2.3 Å from the guest) lies off the sites, 1.94 Å from an atom of N. An atom of V (2.3 Å from the guest) lies off the sites, 1.94 Å from an atom of N. An atom of N (3.1 Å from the guest) lies off the sites, 1.95 Å from an atom of V."}, "B": {"energy, eV": 1.35, "form": "The guest lies off the sites, 1.46 Å from the nearest. Empty or shared sites: V (1.5 Å from the guest), V (1.5 Å from the guest). An atom of V (2.2 Å from the guest) lies off the sites, 1.97 Å from an atom of N. An atom of V (2.2 Å from the guest) lies off the sites, 1.97 Å from an atom of N."}}, "hops": [{"from": "B", "to": "B", "in which": "the guest moves 1.07 Å", "top, eV": 1.63}, {"from": "B", "to": "B", "in which": "the guest moves 1.51 Å", "top, eV": 1.68}]}, "run_times": ["r²SCAN relaxation of the perfect supercell, in our DFT code (108 atoms): 55 s on 16 vCPUs (AMD EPYC).", "r²SCAN single points at the full cutoff, on the fine mesh with a search for lower electronic states, and on the coarse mesh, in our DFT code (108 atoms): 657 s on 16 vCPUs (AMD EPYC).", "single points in PBEsol, RPBE, optB86b-vdW, in our DFT code (108 atoms): 103 s on 8 vCPUs (AMD EPYC).", "relaxations of a reference crystal or molecule in each functional, in our DFT code, 8 runs (1 to 9 atoms): 8 to 49 s each on 8 vCPUs (AMD EPYC).", "a search for forms and paths with the learned potential PET-MAD-S 1.6, which only proposes structures (109 atoms): 2,324 s on 8 vCPUs (AMD EPYC).", "a stretch of the search for the lowest path, which is many r²SCAN relaxations and elastic bands, in our DFT code (109 atoms): 668 s on one H100.", "r²SCAN single points at the full cutoff, on the fine mesh with a search for lower electronic states, and on the coarse mesh, in our DFT code, 5 runs (109 atoms): 38 to 69 s each on one H100.", "single points in PBEsol, RPBE, optB86b-vdW, in our DFT code (109 atoms): 64 s on one H100.", "single points in HSE06, in our DFT code (109 atoms): 53 s on one H100."]}